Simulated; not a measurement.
{"formula": "BiAlO3", "space_group": "Pcca", "property": "infrared spectrum", "method": {"name": "r²SCAN, from the harmonic vibrations at Γ and the Born charges", "program": "dft", "known_error": "In our tests of r²SCAN on 200 measured infrared and Raman lines of 41 crystals, half of the frequencies were within 1.6% and nine in ten within 7%, soft ones worst, but no intensity was compared with a measurement."}, "notes": ["By symmetry, the optical modes are 6Ag + 7B1g + 8B2g + 9B3g, seen in Raman spectra alone; 6B1u + 7B2u + 8B3u, seen in infrared spectra alone; and 6Au, seen in neither.", "Only a few kinds of bond are examined in naming a mode's motion, so it may also stretch others.", "The lines are at their harmonic, transverse frequencies. Stability away from Γ wasn't calculated. Intensities are areas, averaged over directions and for a mole of the formula as it's written. A relative one has the largest as 100, and is null where symmetry forbids the line. Brackets give the direction of the field that is absorbed. Only the main shares of the kinetic energy are given.", "The values leave out spin–orbit coupling.", "The remaining notes are on the crystal's structure and ground state.", "With spin–orbit coupling a gap in r²SCAN is usually too narrow, so it needn't be nearer the real one than the gap without."], "values": {"infrared_active_lines": 21, "strongest_line_cm-1": 699, "its_intensity_km_per_mol": 767, "total_intensity_km_per_mol": 4535, "highest_polar_longitudinal_frequency_cm-1": 842, "lines": [{"frequency_cm-1": 27, "symmetry": "B3u (∥ a)", "relative_intensity": 3, "raman_active": false, "kinetic_energy": "Bi 65%, O 30%"}, {"frequency_cm-1": 53, "symmetry": "B2u (∥ b)", "relative_intensity": 0, "raman_active": false, "kinetic_energy": "Bi 79%, O 19%"}, {"frequency_cm-1": 53, "symmetry": "B3g", "relative_intensity": null, "raman_active": true, "kinetic_energy": "Bi 61%, O 30%"}, {"frequency_cm-1": 71, "symmetry": "B2g", "relative_intensity": null, "raman_active": true, "kinetic_energy": "Bi 99%"}, {"frequency_cm-1": 77, "symmetry": "B3g", "relative_intensity": null, "raman_active": true, "kinetic_energy": "O 44%, Bi 42%"}, {"frequency_cm-1": 92, "symmetry": "B3u (∥ a)", "relative_intensity": 26, "raman_active": false, "kinetic_energy": "O 56%, Bi 24%, Al 20%"}, {"frequency_cm-1": 93, "symmetry": "Au", "relative_intensity": null, "raman_active": false, "kinetic_energy": "Bi 90%"}, {"frequency_cm-1": 110, "symmetry": "B2u (∥ b)", "relative_intensity": 0, "raman_active": false, "kinetic_energy": "O 79%, Bi 16%"}, {"frequency_cm-1": 130, "symmetry": "B1g", "relative_intensity": null, "raman_active": true, "kinetic_energy": "Bi 76%"}, {"frequency_cm-1": 132, "symmetry": "B3g", "relative_intensity": null, "raman_active": true, "kinetic_energy": "Bi 86%"}, {"frequency_cm-1": 136, "symmetry": "B2g", "relative_intensity": null, "raman_active": true, "kinetic_energy": "Bi 91%"}, {"frequency_cm-1": 137, "symmetry": "Ag", "relative_intensity": null, "raman_active": true, "kinetic_energy": "Bi 93%"}, {"frequency_cm-1": 150, "symmetry": "B3g", "relative_intensity": null, "raman_active": true, "kinetic_energy": "O 83%"}, {"frequency_cm-1": 159, "symmetry": "B3u (∥ a)", "relative_intensity": 3, "raman_active": false, "kinetic_energy": "O 74%, Bi 24%"}, {"frequency_cm-1": 193, "symmetry": "B2g", "relative_intensity": null, "raman_active": true, "kinetic_energy": "O 85%"}, {"frequency_cm-1": 198, "symmetry": "B2u (∥ b)", "relative_intensity": 39, "raman_active": false, "kinetic_energy": "O 76%, Bi 18%"}, {"frequency_cm-1": 201, "symmetry": "B1u (∥ c)", "relative_intensity": 22, "raman_active": false, "kinetic_energy": "O 49%, Al 28%, Bi 23%"}, {"frequency_cm-1": 223, "symmetry": "B1g", "relative_intensity": null, "raman_active": true, "kinetic_energy": "O 45%, Al 32%, Bi 22%"}, {"frequency_cm-1": 228, "symmetry": "B3u (∥ a)", "relative_intensity": 11, "raman_active": false, "kinetic_energy": "O 81%"}, {"frequency_cm-1": 234, "symmetry": "B2g", "relative_intensity": null, "raman_active": true, "kinetic_energy": "O 78%, Al 21%"}, {"frequency_cm-1": 274, "symmetry": "Ag", "relative_intensity": null, "raman_active": true, "kinetic_energy": "O 84%"}, {"frequency_cm-1": 281, "symmetry": "B3g", "relative_intensity": null, "raman_active": true, "kinetic_energy": "O 68%, Al 30%"}, {"frequency_cm-1": 282, "symmetry": "B2u (∥ b)", "relative_intensity": 12, "raman_active": false, "kinetic_energy": "O 73%, Al 15%"}, {"frequency_cm-1": 298, "symmetry": "B1g", "relative_intensity": null, "raman_active": true, "kinetic_energy": "O 95%"}, {"frequency_cm-1": 305, "symmetry": "B1u (∥ c)", "relative_intensity": 20, "raman_active": false, "kinetic_energy": "O 89%"}, {"frequency_cm-1": 314, "symmetry": "Ag", "relative_intensity": null, "raman_active": true, "kinetic_energy": "O 99%"}, {"frequency_cm-1": 318, "symmetry": "Au", "relative_intensity": null, "raman_active": false, "kinetic_energy": "O 97%"}, {"frequency_cm-1": 340, "symmetry": "B3u (∥ a)", "relative_intensity": 50, "raman_active": false, "kinetic_energy": "Al 50%, O 46%"}, {"frequency_cm-1": 347, "symmetry": "Au", "relative_intensity": null, "raman_active": false, "kinetic_energy": "O 66%, Al 30%"}, {"frequency_cm-1": 371, "symmetry": "B2g", "relative_intensity": null, "raman_active": true, "kinetic_energy": "O 73%, Al 27%"}, {"frequency_cm-1": 375, "symmetry": "B1u (∥ c)", "relative_intensity": 29, "raman_active": false, "kinetic_energy": "O 74%, Al 26%"}, {"frequency_cm-1": 375, "symmetry": "B3g", "relative_intensity": null, "raman_active": true, "kinetic_energy": "Al 60%, O 40%"}, {"frequency_cm-1": 422, "symmetry": "B3u (∥ a)", "relative_intensity": 62, "raman_active": false, "kinetic_energy": "O 59%, Al 39%"}, {"frequency_cm-1": 432, "symmetry": "B1g", "relative_intensity": null, "raman_active": true, "kinetic_energy": "O 96%"}, {"frequency_cm-1": 445, "symmetry": "Au", "relative_intensity": null, "raman_active": false, "kinetic_energy": "O 51%, Al 48%"}, {"frequency_cm-1": 448, "symmetry": "Ag", "relative_intensity": null, "raman_active": true, "kinetic_energy": "O 92%"}, {"frequency_cm-1": 456, "symmetry": "B1g", "relative_intensity": null, "raman_active": true, "kinetic_energy": "O 84%, Al 15%"}, {"frequency_cm-1": 464, "symmetry": "B3g", "relative_intensity": null, "raman_active": true, "kinetic_energy": "O 80%, Al 19%"}, {"frequency_cm-1": 469, "symmetry": "B2g", "relative_intensity": null, "raman_active": true, "kinetic_energy": "O 66%, Al 33%"}, {"frequency_cm-1": 471, "symmetry": "B2u (∥ b)", "relative_intensity": 5, "raman_active": false, "kinetic_energy": "O 54%, Al 45%"}, {"frequency_cm-1": 493, "symmetry": "Ag", "relative_intensity": null, "raman_active": true, "kinetic_energy": "Al 61%, O 37%"}, {"frequency_cm-1": 526, "symmetry": "B1u (∥ c)", "relative_intensity": 11, "raman_active": false, "kinetic_energy": "O 97%"}, {"frequency_cm-1": 539, "symmetry": "B2u (∥ b)", "relative_intensity": 52, "raman_active": false, "kinetic_energy": "Al 82%, O 18%", "motion": "stretches Al–O"}, {"frequency_cm-1": 543, "symmetry": "Au", "relative_intensity": null, "raman_active": false, "kinetic_energy": "O 97%"}, {"frequency_cm-1": 554, "symmetry": "B2g", "relative_intensity": null, "raman_active": true, "kinetic_energy": "Al 77%, O 22%", "motion": "stretches Al–O"}, {"frequency_cm-1": 679, "symmetry": "B1u (∥ c)", "relative_intensity": 70, "raman_active": false, "kinetic_energy": "O 85%", "motion": "stretches Al–O"}, {"frequency_cm-1": 691, "symmetry": "B3u (∥ a)", "relative_intensity": 4, "raman_active": false, "kinetic_energy": "O 63%, Al 37%", "motion": "stretches Al–O"}, {"frequency_cm-1": 699, "symmetry": "B2u (∥ b)", "relative_intensity": 100, "raman_active": false, "kinetic_energy": "O 64%, Al 36%", "motion": "stretches Al–O"}, {"frequency_cm-1": 721, "symmetry": "B1g", "relative_intensity": null, "raman_active": true, "kinetic_energy": "O 86%", "motion": "stretches Al–O"}, {"frequency_cm-1": 721, "symmetry": "B3g", "relative_intensity": null, "raman_active": true, "kinetic_energy": "O 71%, Al 29%", "motion": "stretches Al–O"}, {"frequency_cm-1": 724, "symmetry": "Ag", "relative_intensity": null, "raman_active": true, "kinetic_energy": "O 86%", "motion": "stretches Al–O"}, {"frequency_cm-1": 725, "symmetry": "B2g", "relative_intensity": null, "raman_active": true, "kinetic_energy": "O 68%, Al 32%", "motion": "stretches Al–O"}, {"frequency_cm-1": 763, "symmetry": "Au", "relative_intensity": null, "raman_active": false, "kinetic_energy": "O 79%, Al 19%", "motion": "stretches Al–O"}, {"frequency_cm-1": 774, "symmetry": "B3g", "relative_intensity": null, "raman_active": true, "kinetic_energy": "O 74%, Al 26%", "motion": "stretches Al–O"}, {"frequency_cm-1": 776, "symmetry": "B3u (∥ a)", "relative_intensity": 55, "raman_active": false, "kinetic_energy": "O 75%, Al 25%", "motion": "stretches Al–O"}, {"frequency_cm-1": 799, "symmetry": "B1u (∥ c)", "relative_intensity": 16, "raman_active": false, "kinetic_energy": "O 90%", "motion": "stretches Al–O"}, {"frequency_cm-1": 823, "symmetry": "B1g", "relative_intensity": null, "raman_active": true, "kinetic_energy": "O 83%, Al 17%", "motion": "stretches Al–O"}]}, "structure": {"cell": {"a": 5.335, "b": 5.052, "c": 9.905}, "sites": [["Bi", "4d", 0.25, 0, 0.1094], ["Al", "4e", 0.25, 0.5, 0.3536], ["O", "4c", 0, 0.3842, 0.25], ["O", "8f", 0.1091, 0.2356, 0.9443]], "relaxed_in": "r²SCAN", "starting_structure": "a guess, made by putting other elements into another crystal's structure, and relaxing or resizing it with learned potentials"}, "ground_state": {"method": "r²SCAN", "program": "dft", "energy_above_hull_meV_per_atom": 46, "magnetic_order": "none"}, "notes_on_the_results": {"notes": ["The Born charges, as means over directions and each element's atoms, are 4.09 for Bi, 3.00 for Al and −2.36 for O. A line's dipole needn't follow from the mean Born charges, since their principal values run from −2.91 to −1.27 for O.", "The remaining notes are on the crystal's structure and ground state.", "Without spin–orbit coupling, a wide gap in r²SCAN of an oxide of Bi is typically within about 10% of the measured edge of absorption."]}, "run_times": {"this_property": ["r²SCAN DFPT Γ-point phonons, permittivity and Born charges with their ground state (20 atoms, 72 k-points, further k-points of its own for the field's response): 47 s on 16 vCPUs (AMD EPYC)."]}}